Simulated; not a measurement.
{"material": "amorphous As₂₀Se₄₇.₂S₃₂.₈", "family": "chalcogenide glasses", "design": {"Ge": 0, "As": 20, "Sb": 0, "Si": 0, "Ga": 0, "chalcogens": {"Se": 59, "S": 41}}, "nominal_atomic_percent": {"As": 20, "Se": 47.2, "S": 32.8}, "method": "One small cell of this glass, which a learned potential quenched from the melt. r²SCAN-D3 in the DFT code relaxed the atoms without spin, in a cell whose volume the potential had set, and HSE06 was run on the result. A gap lies between a cell's highest filled and lowest empty levels at Γ. The gap without tail states leaves about four orbitals per hundred atoms out of each band. The formation energy is from the elements' crystals, with no correction. The quench is many orders of magnitude faster than any real melt's, and the glass has no hydrogen or pores, so a deposited film may be denser or lighter. This composition may crystallise or unmix when it is really melted. In tests r²SCAN-D3 lowered the potential's resting cells by 20 to 75 meV/atom, so the potential's structures are approximate.", "check_against_measurements": "None of these values has been checked against measurements.", "atoms_in_the_cell": {"As": 16, "S": 26, "Se": 38}, "shows_crystalline_order": false, "formation_energy_ev_per_atom": 0.039, "r2scan_gap_ev": 0.613, "r2scan_gap_without_tail_states_ev": 1.572, "hse06_gap_ev": 0.975, "hse06_gap_without_tail_states_ev": 2.168, "relaxation": {"converged": true, "steps": 25, "energy_change_ev": -4.23, "largest_force_left_ev_per_angstrom": 0.028}, "structure_from_the_learned_potential": {"cubic_cell_side_angstrom": 13.378, "positions_angstrom": {"As": [[6.422, 10.771, 11.656], [6.935, 12.477, 7.057], [1.44, 7.156, 7.146], [8.911, 0.326, 1.912], [13.233, 6.522, 0.669], [12.754, 3.831, 12.131], [8.821, 10.814, 4.57], [2.502, 7.586, 2.32], [8.815, 7.473, 13.326], [6.789, 1.311, 10.027], [4.502, 13.308, 4.996], [8.429, 4.156, 3.924], [11.428, 5.942, 7.724], [9.625, 2.061, 5.252], [11.922, 0.223, 0.463], [6.121, 9.303, 1.393]], "S": [[11.234, 9.539, 12.484], [8.223, 9.597, 0.618], [10.798, 10.524, 8.997], [0.621, 11.953, 7.41], [11.599, 0.297, 10.344], [10.146, 0.063, 6.595], [1.281, 3.856, 7.726], [4.969, 11.444, 10.042], [3.707, 5.814, 3.158], [1.453, 5.584, 8.806], [10.678, 12.048, 5.257], [1.47, 1.023, 2.626], [3.937, 7.873, 9.29], [12.813, 11.698, 1.365], [7.289, 4.419, 5.851], [9.151, 11.245, 9.936], [2.095, 6.709, 0.267], [3.68, 3.097, 0.867], [10.167, 6.964, 1.718], [7.76, 10.431, 6.51], [4.719, 11.989, 6.803], [2.351, 8.798, 8.469], [5.798, 0.811, 12.008], [13.056, 4.269, 0.963], [8.832, 5.776, 9.979], [0.141, 0.816, 10.01]], "Se": [[2.325, 2.001, 12.87], [12.326, 6.092, 11.544], [4.031, 13.076, 11.256], [9.741, 12.726, 13.268], [4.413, 2.154, 7.621], [10.061, 8.738, 4.725], [7.797, 9.465, 10.165], [6.656, 2.923, 2.862], [8.533, 3.134, 7.152], [0.806, 0.906, 4.763], [3.189, 3.825, 6.528], [0.339, 7.053, 3.146], [4.937, 9.164, 12.665], [10.285, 1.899, 9.36], [11.63, 8.927, 10.382], [13.197, 10.585, 12.877], [11.795, 3.15, 5.499], [7.795, 2.265, 0.908], [11.227, 5.43, 5.352], [1.387, 12.052, 5.322], [5.387, 7.486, 7.613], [4.076, 11.521, 3.353], [6.923, 0.228, 4.914], [6.756, 6.499, 10.477], [0.435, 0.749, 7.769], [5.432, 6.873, 4.062], [2.568, 2.943, 2.802], [5.876, 11.7, 1.863], [11.05, 1.278, 2.478], [8.702, 7.402, 3.328], [12.598, 8.026, 7.458], [1.709, 3.696, 11.395], [6.179, 5.065, 12.264], [9.234, 6.899, 8.123], [8.717, 2.342, 11.072], [4.41, 8.304, 5.637], [6.956, 6.181, 0.851], [5.385, 3.227, 9.515]]}}, "structure_relaxed_by_dft": {"cubic_cell_side_angstrom": 13.378, "positions_angstrom": {"As": [[6.573, 11.004, 11.702], [6.661, 12.626, 7.183], [1.532, 6.94, 6.943], [8.658, 1.002, 1.929], [12.705, 6.769, 0.793], [12.767, 3.7, 12.898], [8.226, 10.652, 4.788], [1.985, 7.966, 2.372], [8.546, 7.502, 0.121], [7.417, 1.765, 9.789], [4.337, 13.224, 4.981], [8.414, 4.464, 4.177], [11.541, 5.788, 7.707], [9.744, 1.934, 5.406], [11.544, 0.023, 0.46], [5.834, 9.514, 1.344]], "S": [[11.603, 9.322, 12.466], [8.086, 9.548, 1.002], [11.011, 10.478, 9.191], [0.749, 11.5, 7.536], [11.507, 0.438, 9.435], [10.179, 13.228, 6.311], [1.749, 3.61, 6.404], [5.467, 11.655, 9.846], [2.882, 6.117, 3.519], [1.313, 4.884, 7.948], [10.203, 11.954, 4.718], [0.933, 0.523, 2.684], [4.227, 6.927, 8.408], [12.062, 11.522, 1.633], [7.223, 4.304, 6.034], [9.667, 11.162, 10.447], [1.515, 7.21, 0.294], [3.675, 1.919, 1.254], [9.717, 6.647, 1.93], [7.91, 10.699, 6.991], [4.539, 11.881, 6.793], [2.476, 7.924, 8.763], [6.364, 1.084, 11.703], [12.81, 4.646, 1.588], [9.239, 6.497, 10.081], [13.365, 0.087, 10.214]], "Se": [[2.498, 1.726, 12.717], [12.321, 5.69, 11.718], [4.603, 0.133, 10.775], [9.179, 13.095, 13.353], [4.485, 2.024, 7.928], [9.683, 8.651, 4.917], [8.063, 9.515, 10.547], [6.625, 3.682, 2.834], [8.845, 3.288, 7.235], [0.084, 0.028, 4.582], [3.924, 3.477, 6.137], [13.193, 7.747, 3.226], [4.939, 9.47, 12.454], [10.93, 2.608, 9.428], [12.241, 8.857, 10.492], [13.232, 10.613, 0.051], [11.99, 2.788, 5.727], [7.858, 3.092, 0.939], [11.729, 5.084, 5.36], [1.481, 11.59, 5.519], [5.629, 8.296, 7.363], [3.888, 11.804, 3.009], [6.745, 0.116, 4.888], [6.949, 6.511, 10.108], [1.48, 0.017, 8.604], [4.929, 6.805, 3.854], [2.21, 2.413, 2.777], [5.834, 11.909, 1.725], [10.985, 1.518, 2.277], [8.379, 7.165, 3.614], [12.692, 7.865, 7.348], [1.702, 3.815, 12.123], [6.312, 5.15, 11.857], [9.483, 7.077, 7.955], [9.194, 2.892, 10.998], [4.722, 8.737, 5.241], [6.416, 6.473, 0.493], [5.831, 3.525, 9.187]]}}, "run_times": ["a learned potential's quench at 0.5 K/ps in LAMMPS, 4 melts to a run, 4 runs (399 to 400 atoms): 5,778 to 5,901 s each on 4 vCPUs (AMD EPYC).", "a learned potential's quench of 6 small cells in LAMMPS (80 atoms): 535 s on 4 vCPUs (AMD EPYC).", "r²SCAN-D3 relaxation, 6 runs (79 to 81 atoms): 294 to 717 s each on 16 vCPUs (AMD EPYC, Intel Xeon).", "r²SCAN-D3 single point, 6 runs (79 to 81 atoms): 12 to 19 s each on 16 vCPUs (AMD EPYC).", "HSE06 single point, 6 runs (79 to 81 atoms): 31 to 37 s each on 16 vCPUs (AMD EPYC, Intel Xeon)."]}